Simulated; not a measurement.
{"series": "The slip by [1 0 -1] on (1 0 1) in rutile-type crystals", "what_changes": "the crystal", "about": "These values are gathered from the members' own records, and the series may have further members that aren't given here. A pair of members is compared in the methods that have both. The methods disagree on it if two put it in opposite orders, each by more than any stated margin, and it's otherwise too close to tell if one is within that margin. Signs are counted likewise. A percentage is null where the mean size is within the margin. Agreement between methods doesn't show that they're right.", "quantities": [{"quantity": "the highest energy on the straight path, in mJ/m²", "methods_and_checks": ["r²SCAN relaxed a member in the DFT code, with plane waves and PAW, and any other functional is a single point on that structure, scaled to its own volume but for HSE06 and TASK. The energy of slip hasn't been checked against measurements."], "members": [{"member": "TiO2", "note": "Bonds far from the fault changed by up to 0.15 Å (8%), so the crystal is soft or unstable, and the energy depends on the cell's height.", "r2SCAN": 2161.0, "HSE06": 2107.0, "PBEsol": 2017.0, "LDA": 2439.0}, {"member": "GeO2", "r2SCAN": 4182.0, "HSE06": 4305.0, "PBEsol": 3855.0, "LDA": 4201.0}, {"member": "SnO2", "r2SCAN": 3390.0, "HSE06": 3527.0, "PBEsol": 3082.0, "LDA": 3267.0}], "agreement": {"margin": 5.0, "all methods": {"on_each_member's_sign": {"agree": 3, "disagree": 0}, "on_each_pair's_order": {"agree": 3, "disagree": 0}}, "HSE06 against r2SCAN": {"on_each_member's_sign": {"agree": 3, "disagree": 0}, "on_each_pair's_order": {"agree": 3, "disagree": 0}, "mean_difference": 68.7, "mean_absolute_difference_as_percent_of_the_mean_size": 3.2, "mean_absolute_difference_in_changes_between_members_as_percent_of_their_mean_size": 9.5}, "PBEsol against r2SCAN": {"on_each_member's_sign": {"agree": 3, "disagree": 0}, "on_each_pair's_order": {"agree": 3, "disagree": 0}, "mean_difference": -260.0, "mean_absolute_difference_as_percent_of_the_mean_size": 8.0, "mean_absolute_difference_in_changes_between_members_as_percent_of_their_mean_size": 9.1}, "LDA against r2SCAN": {"on_each_member's_sign": {"agree": 3, "disagree": 0}, "on_each_pair's_order": {"agree": 3, "disagree": 0}, "mean_difference": 58.0, "mean_absolute_difference_as_percent_of_the_mean_size": 4.3, "mean_absolute_difference_in_changes_between_members_as_percent_of_their_mean_size": 19.8}}}, {"quantity": "the highest energy on the path that relaxes sideways, in mJ/m²", "methods_and_checks": ["r²SCAN relaxed a member in the DFT code, with plane waves and PAW, and any other functional is a single point on that structure, scaled to its own volume but for HSE06 and TASK. The energy of slip hasn't been checked against measurements."], "members": [{"member": "TiO2", "note": "Bonds far from the fault changed by up to 0.15 Å (8%), so the crystal is soft or unstable, and the energy depends on the cell's height.", "r2SCAN": 1910.0, "HSE06": 1810.0, "PBEsol": 1800.0, "LDA": 2198.0}, {"member": "GeO2", "r2SCAN": 3016.0, "HSE06": 3013.0, "PBEsol": 2806.0, "LDA": 3047.0}, {"member": "SnO2", "r2SCAN": 3163.0, "HSE06": 3206.0, "PBEsol": 2899.0, "LDA": 3127.0}], "agreement": {"margin": 5.0, "all methods": {"on_each_member's_sign": {"agree": 3, "disagree": 0}, "on_each_pair's_order": {"agree": 3, "disagree": 0}}, "HSE06 against r2SCAN": {"on_each_member's_sign": {"agree": 3, "disagree": 0}, "on_each_pair's_order": {"agree": 3, "disagree": 0}, "mean_difference": -20.0, "mean_absolute_difference_as_percent_of_the_mean_size": 1.8, "mean_absolute_difference_in_changes_between_members_as_percent_of_their_mean_size": 11.4}, "PBEsol against r2SCAN": {"on_each_member's_sign": {"agree": 3, "disagree": 0}, "on_each_pair's_order": {"agree": 3, "disagree": 0}, "mean_difference": -195.0, "mean_absolute_difference_as_percent_of_the_mean_size": 7.2, "mean_absolute_difference_in_changes_between_members_as_percent_of_their_mean_size": 12.3}, "LDA against r2SCAN": {"on_each_member's_sign": {"agree": 3, "disagree": 0}, "on_each_pair's_order": {"agree": 3, "disagree": 0}, "mean_difference": 94.3, "mean_absolute_difference_as_percent_of_the_mean_size": 4.4, "mean_absolute_difference_in_changes_between_members_as_percent_of_their_mean_size": 25.9}}}]}